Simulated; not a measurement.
{"reaction": "Si(CH3)4 + CF3 → Si(CH2)(CH3)3 + CHF3", "what": "Abstraction in the gas: CF3 takes H from C.", "about": "One reaction of two uncharged molecules in the gas. The first is a precursor for atomic layer or chemical vapour deposition, a fragment of one or the product of its earlier exchanges, and the other a co-reactant, etchant, by-product or radical that it may meet. Such reactions run where doses overlap, and are only analogues of those on a surface. The reaction was listed by rule, so the same pair may react faster in another way, and its molecules may never have been made. Each is taken as a monomer, though some, such as BH3 and many of Al's, dimerise. Formulas show which atoms are joined, and no multiple bonds.", "method": {"program": "PySCF 2.15.1, in Gaussian basis sets with density fitting. Elements beyond Kr have scalar-relativistic core potentials, and lighter ones no relativity.", "search": "The learned potential OrbMol-v2 searched each molecule's shapes, conformers and spins. It sought the path from random guesses with the bonds half made, and by drawing the free molecules together, and followed each saddle down on both sides. Isomers of one complex are taken to interconvert freely.", "structures": "The lowest few forms of each molecule and the lowest path's saddles were relaxed in ωB97X-D3(BJ), in def2-TZVP with def2-SVP on C and H. So were that path's intermediates, and the reactants' complex and the deepest one where the potential binds them by over 34 kJ/mol, in one whole spin. That functional also gave the harmonic vibrations (by finite differences), the dipoles, the Mayer bond orders and the Hirshfeld charges, whose free atoms are spherical, spin-restricted Hartree–Fock ones.", "energies": "Single points on those structures in def2-TZVPD, with no counterpoise correction. ωB97M-V is the main method, and each molecule has the spin that is lowest in it. Open shells are unrestricted, and so is a singlet saddle, pair's complex or molecule with a partly filled d shell, where ωB97X-D3(BJ) finds that lower. Those states were tested for stability only in that functional, from which the others start. The d⁰ molecules of Cr, Ru and Os were tested too, unless a doubt says otherwise, but are taken as open shells only where all four functionals prefer that by 8 kJ/mol or more, since exact exchange favours it. Other singlet molecules are restricted and untested. r²SCAN has no exact exchange, and usually puts barriers too low. Spin–orbit coupling is left out, but for the levels of free O, OH and halogen atoms, which are from separate first-order PBE0 runs in our DFT code.", "CCSD(T)": "On restricted Hartree–Fock orbitals with a frozen core, in def2-TZVPP, plus MP2's change on going to def2-QZVPP. It isn't extrapolated to a complete basis. Transition metals' outer s and p shells, and the d shells of Ga to Br and In to I, are correlated in these valence bases with no counterpoise correction, which overbinds their saddles and complexes (by up to 26 kJ/mol, or 39%, in a few tests in MP2).", "thermal_terms": "Ideal gases at 1 bar, of rigid rotors with unscaled harmonic vibrations, each in one conformer. The entropy of modes under about 100 cm⁻¹ is damped by Grimme's formula. All the methods share these terms.", "rates": "Transition-state theory from the free reactants over each saddle, with Eckart's tunnelling. That is in series with their meeting, as hard spheres 5 Å across, and with the products' parting, by detailed balance with such a meeting (or for a single product, with its falling apart at kT/h). They're forward rates, in the limit of high pressure, with any complex in a steady state. An error of 10 kJ/mol changes one eightfold at 300 °C. The shared entropies' error can be tenfold too, and isn't in the spread."}, "known_errors": ["Against measurements on small molecules, ωB97M-V missed three of our five marks. Its reaction enthalpies are off by 7 kJ/mol on average (8%) in 27 cases with no transition metal, which passed, and by 20 (24%) in 14 with one, which missed. Its 16 rates of abstraction are off threefold on average, which passed. Its 12 other rates are off twentyfold, and their changes between like cases by 106%, which missed. The worst are its only two of transition metals: Ti(NMe2)4 with NH3 is ten million times too slow, for no known reason, and Fe(CO)4 with H2, which changes spin, 20,000 times too fast. Its 20 activation energies are off by 7 kJ/mol (42%), which missed. In that order CCSD(T), which lacks that Ti case, is off by 6%, 16%, elevenfold, eightfold and 21%. Four more cases have no calculated rate. Nearly all the rates are of silanes and germanes, and none is of Mo, W, Ru, Rh or Ir, nor of an exchange between centres, a silylation, an addition to an oxo or a transfer of O.", "In 47 random cases with a rate, most of them small, a separate search from other random starts gave one over ten times higher in 1 (2%), by 300,000 times, and over ten times lower in 2.", "DFT refines only the potential's lowest saddle for a stage, unless that fails. "], "molecules": {"Si(CH3)4": {"spin": "singlet", "reacting_bonds": ["C–H 1.10 Å, order 0.93"], "charges_e": ["C -0.24"], "dipole_D": 0.0, "symmetry_number": 12}, "CF3": {"spin": "doublet", "dipole_D": 0.29, "symmetry_number": 3}, "Si(CH2)(CH3)3": {"spin": "doublet", "dipole_D": 0.05, "symmetry_number": 1}, "CHF3": {"spin": "singlet", "reacting_bonds": ["C–H 1.10 Å, order 0.99"], "charges_e": ["C +0.21"], "dipole_D": 1.66, "symmetry_number": 3}}, "reaction_enthalpy_at_298_K_kJ_mol": {"ωB97M-V": -20.3, "PW6B95-D3(BJ)": -13.7, "PBE0-D3(BJ)": -13.5, "r²SCAN-D4": -14.7, "CCSD(T)": -24.3, "range": "10.8 kJ/mol, 62% of their mean size", "signs": "agree"}, "of_which_zero_point_kJ_mol": -1.7, "reaction_entropy_at_298_K_J_mol_K": 27.9, "ωB97M-V_reaction_free_energy_at_1_bar_kJ_mol": {"100 °C": -30.4, "200 °C": -32.8, "300 °C": -35.1, "400 °C": -37.4}, "paths": [{"whole_spin": "doublet", "tries": 276, "path": "The lowest found. A lower one may exist.", "stages": [{"saddle_between": "the reactants' complex and the products' complex, by descents on the potential, whose saddle is like this one", "imaginary_mode_cm-1": "1787i", "enthalpy_over_the_free_reactants_at_298_K_kJ_mol": {"ωB97M-V": 31.9, "PW6B95-D3(BJ)": 30.3, "PBE0-D3(BJ)": 24.3, "r²SCAN-D4": 19.3, "range": "12.6 kJ/mol, 48% of their mean size", "signs": "agree"}, "of_which_zero_point_kJ_mol": -11.0, "entropy_at_298_K_J_mol_K": -131.2, "parting": ["C–H 1.30 Å, order 0.59"], "forming": ["C–H 1.40 Å, order 0.45"], "charge_on_the_first_reactants_atoms_e": 0.05, "spin_on_them": 0.51, "structure_Å": "C 0.00 0.00 0.00; H -0.11 1.04 0.35; H 0.97 -0.38 0.37; H 0.04 0.01 -1.10; Si -1.40 -1.08 0.62; C -1.19 -2.83 0.00; H -1.17 -2.86 -1.10; H -2.01 -3.48 0.34; H -0.24 -3.26 0.37; C -1.45 -1.05 2.49; H -0.50 -1.41 2.91; H -1.62 -0.03 2.87; H -2.26 -1.69 2.88; C -3.03 -0.41 -0.03; H -3.96 -1.12 0.54; H -3.24 -0.55 -1.10; H -3.30 0.61 0.29; F -4.53 -3.03 1.56; C -4.99 -1.83 1.16; F -5.42 -1.15 2.23; F -6.00 -2.01 0.31"}]}], "rates": {"°C": [100, 200, 300, 400], "log10_rate_constant_cm3_per_molecule_and_s": {"ωB97M-V": [-17.0, -16.3, -15.8, -15.4], "PW6B95-D3(BJ)": [-16.7, -16.1, -15.7, -15.3], "PBE0-D3(BJ)": [-16.0, -15.5, -15.1, -14.8], "r²SCAN-D4": [-15.3, -15.0, -14.7, -14.4], "range": [1.7, 1.3, 1.1, 1.0]}, "ωB97M-V_log10_chance_per_collision": [-7.5, -6.9, -6.4, -6.1], "ωB97M-V_limited_at_300_°C_by": "a saddle", "ωB97M-V_tunnelling_factor_at_the_highest_saddle": [8.4, 3.7, 2.4, 1.9]}, "run_times": ["search over shapes, conformers and spins, with the learned potential OrbMol-v2, 4 runs (4 to 17 atoms): 11 to 30 s each on 4 vCPUs (AMD EPYC, Intel Xeon).", "ωB97X-D3(BJ) relaxations and vibrations, and single points in four functionals, in PySCF (17 atoms): 282 s on 8 vCPUs (AMD EPYC).", "ωB97X-D3(BJ) relaxations and vibrations, and single points in four functionals, in PySCF, 3 runs (4 to 16 atoms): 54 to 854 s each on 4 vCPUs (AMD EPYC).", "search for a reaction's path, with the learned potential OrbMol-v2, 2 runs (21 atoms): 415 to 1,132 s each on 16 vCPUs (AMD EPYC).", "ωB97X-D3(BJ) saddle search and vibrations, and single points in four functionals, in PySCF (21 atoms): 1,914 s on 8 vCPUs (AMD EPYC).", "CCSD(T) in a triple-zeta basis, and MP2 in that and a quadruple-zeta one, in PySCF, 2 runs (16 to 17 atoms): 1,135 to 2,782 s each on 16 vCPUs (AMD EPYC).", "CCSD(T) in a triple-zeta basis, and MP2 in that and a quadruple-zeta one, in PySCF, 2 runs (4 to 5 atoms): 69 to 154 s each on 4 vCPUs (AMD EPYC)."]}